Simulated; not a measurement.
{"material": "R3m MoS₂(0001) on R-3m Bi₂Te₂Se(0001)", "family": "junctions of semiconductors and insulators", "design": {"substrate": "Bi2Te2Se", "film": "MoS2 R3m", "fit": 1}, "method": "One abrupt interface between two stoichiometric slabs in vacuum, at 0 K, with the film strained to the substrate. Indices are on the axes of each space group's standard setting. Each crystal was relaxed beforehand in r²SCAN+rVV10 in VASP. The learned potential PET-MAD ranked its faces and endings, and with D3 chose the arrangement, and but for magnetic metals and some other magnets set the film's thinning and inner displacements and each slab's far face, which DFT holds as they are. r²SCAN+rVV10 in our DFT code (PAW, 480 eV, dipole correction) relaxed up to 6 Å on each side of the interface, and the same atoms of each slab alone, for up to three pairs of endings. The values are those of the pair with the highest work of separation less the cost of its two cuts, which is the potential's less what the bare slabs gain in DFT. Band edges are those of the unstrained bulk crystals in HSE06, plus any spin–orbit shift, lined up by the atoms' potentials in each slab's middle, and followed to the interface along any field there. The spin–orbit shifts of Bi₂Te₂Se are HSE06's own, on that build. They're how far the whole zone's edges move, against the mean potential, when the coupling is turned on. The spin–orbit shifts of MoS₂ are from r²SCAN in VASP.", "check_against_measurements": {"summary": "The valence offsets were compared with published measurements on 103 pairs, whatever face was measured, and the conduction offsets on 40, many of them derived from measured gaps. They were 0.91 and 0.93 eV off (root mean square). Half of the valence offsets were within 0.38 eV, but 19 missed by over 1 eV, and the worst by 3.9 eV. Sorted afterwards, those with a face that is said to be made neutral by a partly filled plane, or with a warning of a field, did no better than predicting no change, and those with a gap of over 6 eV were about 1.2 eV off. The work and the dipole are unchecked. About a fifth of the library was added after this comparison: most of its magnets, ordered alloys and semimetals, every crystal of over 24 atoms, and those with Pr, Nd or a noble gas.", "properties": {"valence offset": {"bar": "missed, with a mean error in a change of 0.92 eV, against a bar of 0.35 and 1.76 for predicting no change", "least_change_taken_as_resolved": "0.95 eV"}, "conduction offset": {"bar": "missed, with a mean error in a change of 0.70 eV, against a bar of 0.35 and 1.42 for predicting no change", "least_change_taken_as_resolved": "0.95 eV"}}}, "known_limit": "Our DFT code often warns that a k-mesh, which is shifted off Γ, lacks the crystal's symmetry. For 107 bulk crystals with that warning, the HSE06 gaps were within 0.1 eV of VASP's. Its effect on the slabs is untested.", "warnings": ["Nothing tests how far the two crystals would react in time, or whether this interface could be grown. Other faces, endings or oxygen contents can give very different values."], "caution": "Some of these results are doubtful; see the notes after them.", "substrate": {"formula": "Bi2Te2Se", "space_group": "R-3m", "lattice_lengths_A": [4.306, 4.306, 30.945], "face": "(0001)", "cells_in_the_ending": 1, "outer_planes_before_relaxing": "Te, Bi at 1.8 Å", "on_the_relaxed_bare_face": "each element's outermost atom lies at a depth of 0.0 Å for Te, 1.8 Å for Bi and 3.6 Å for Se", "hse06_gap_eV": 0.24, "r2scan_rvv10_gap_without_spin_orbit_coupling_eV": 0.54, "spin_orbit_coupling_included": true, "bare_ionisation_energy_eV": 5.41, "bare_electron_affinity_eV": 5.17}, "film": {"formula": "MoS2", "space_group": "R3m", "lattice_lengths_A": [3.178, 3.178, 18.608], "face": "(0001)", "cells_in_the_ending": 1, "outer_planes_before_relaxing": "S, Mo at 1.6 Å", "on_the_relaxed_bare_face": "each element's outermost atom lies at a depth of 0.0 Å for S and 1.5 Å for Mo", "note": "The lattice lengths are the unstrained crystal's, and the bare levels the strained film's.", "hse06_gap_eV": 1.41, "r2scan_rvv10_gap_without_spin_orbit_coupling_eV": 1.02, "spin_orbit_coupling_included": true, "bare_ionisation_energy_eV": 5.85, "bare_electron_affinity_eV": 4.44}, "fit": "7 cells of MoS₂(0001) on 4 of Bi₂Te₂Se(0001), with [1-540] along [1-210], in 64.2 Å² and 144 atoms; the film is strained by +2.5% and +2.5% in the plane and −1.0% along its normal", "values": {"valence_offset_eV": -0.3, "conduction_offset_eV": 0.87, "work_of_separation_J_per_m2": 0.26, "shortest_distance_across_A": 3.47, "interface_dipole_eV": 0.14, "alignment": "straddling (type I), with the lower conduction edge in Bi₂Te₂Se and the higher valence edge in Bi₂Te₂Se"}, "standard_errors": {}, "definitions": {"valence_offset_eV": "The film's valence edge less the substrate's.", "conduction_offset_eV": "The film's conduction edge less the substrate's.", "work_of_separation_J_per_m2": "The energy to part the interface into two relaxed slabs, with the film still strained.", "shortest_distance_across_A": "The shortest distance between an atom of the substrate and one of the film.", "interface_dipole_eV": "How far joining raises the film's levels against the substrate's, from where a common vacuum level puts them."}, "search": ["the learned potential PET-MAD, with D3's dispersion, relaxed 32 placings, and has a work of separation of 0.28 J/m² for this one", "Bi₂Te₂Se ends, before relaxing and in one cell of its face, in Te, Bi at 1.8 Å", "MoS₂ ends, before relaxing and in one cell of its face, in S, Mo at 1.6 Å"], "other_endings": [], "bonding": "shortest distance across 3.47 Å (S–Te, the film's atom first); contacts within 1.17 times their covalent radii and 0.7 Å of both atoms' shortest: none", "structure": {"cell_A": [[8.613, 0.0, 0.0], [-4.306, 7.459, 0.0], [0.0, 0.0, 67.2]], "symbols": "Te Bi Se Bi Te Te Bi Se Bi Te Te Bi Se Bi Te Te Bi Se Bi Te Te Bi Se Bi Te Te Bi Se Bi Te Te Bi Se Bi Te Te Bi Se Bi Te Te Bi Se Bi Te Te Bi Se Bi Te Te Bi Se Bi Te Te Bi Se Bi Te S Mo S S Mo S S Mo S S Mo S S Mo S S Mo S S Mo S S Mo S S Mo S S Mo S S Mo S S Mo S S Mo S S Mo S S Mo S S Mo S S Mo S S Mo S S Mo S S Mo S S Mo S S Mo S S Mo S S Mo S S Mo S S Mo S S Mo S S Mo S", "substrate_atoms": 60, "positions_from_the_learned_potential_A": [[0.01, 0.0, 7.3], [2.16, 1.25, 9.06], [0.0, 2.49, 10.91], [4.31, 0.0, 12.75], [2.15, 1.24, 14.51], [0.0, 2.49, 17.61], [4.31, 0.0, 19.37], [2.15, 1.24, 21.22], [-0.0, 2.49, 23.06], [2.15, 3.73, 24.82], [2.15, 1.24, 27.92], [-0.0, 2.49, 29.68], [4.3, 7.46, 31.5], [2.14, 1.23, 33.38], [-0.01, 2.48, 35.12], [-2.14, 3.73, 7.3], [0.01, 4.98, 9.06], [-2.15, 6.22, 10.91], [2.15, 3.73, 12.75], [-0.0, 4.97, 14.51], [-2.15, 6.22, 17.61], [2.15, 3.73, 19.37], [-0.0, 4.97, 21.22], [-2.15, 6.22, 23.06], [-0.0, 7.46, 24.82], [0.0, 4.97, 27.92], [-2.15, 6.22, 29.68], [6.46, 3.73, 31.5], [-0.02, 4.96, 33.36], [-2.15, 6.2, 35.12], [4.31, 0.0, 7.3], [6.47, 1.25, 9.06], [4.31, 2.49, 10.91], [8.61, 0.0, 12.75], [6.46, 1.24, 14.51], [4.31, 2.49, 17.61], [8.61, 0.0, 19.37], [6.46, 1.24, 21.22], [4.31, 2.49, 23.06], [6.46, 3.73, 24.82], [6.46, 1.24, 27.92], [4.31, 2.49, 29.68], [-0.01, 7.45, 31.5], [6.45, 1.24, 33.35], [4.3, 2.48, 35.12], [2.16, 3.73, 7.3], [4.31, 4.98, 9.06], [2.16, 6.22, 10.91], [6.46, 3.73, 12.75], [4.31, 4.97, 14.51], [2.15, 6.22, 17.61], [6.46, 3.73, 19.37], [4.31, 4.97, 21.22], [2.15, 6.22, 23.06], [4.31, 7.46, 24.82], [4.31, 4.97, 27.92], [2.15, 6.22, 29.68], [2.15, 3.72, 31.51], [4.3, 4.96, 33.36], [2.15, 6.22, 35.08], [-3.39, 7.12, 59.9], [-2.78, 5.34, 58.36], [-3.39, 7.12, 56.83], [2.15, 1.08, 53.8], [-1.54, 6.77, 52.27], [2.15, 1.08, 50.74], [-1.54, 6.76, 47.66], [-3.39, 7.12, 46.13], [-1.54, 6.76, 44.59], [-3.39, 7.13, 41.58], [-2.77, 5.35, 40.03], [-3.4, 7.13, 38.51], [2.15, 6.05, 59.9], [2.76, 4.28, 58.36], [2.14, 6.05, 56.83], [7.69, 0.02, 53.8], [4.0, 5.7, 52.27], [7.69, 0.02, 50.74], [4.0, 5.7, 47.66], [2.15, 6.05, 46.13], [3.99, 5.7, 44.59], [2.15, 6.06, 41.59], [2.77, 4.28, 40.05], [2.15, 6.05, 38.53], [4.61, 3.92, 59.9], [5.22, 2.15, 58.36], [4.6, 3.92, 56.83], [-2.77, 5.34, 53.8], [6.46, 3.57, 52.27], [-2.77, 5.34, 50.74], [6.46, 3.57, 47.66], [4.61, 3.92, 46.13], [6.46, 3.57, 44.59], [4.61, 3.93, 41.57], [5.22, 2.15, 40.03], [4.61, 3.94, 38.51], [-0.93, 4.99, 59.9], [-0.32, 3.21, 58.36], [-0.93, 4.99, 56.83], [0.3, 6.41, 53.8], [0.92, 4.63, 52.27], [0.3, 6.41, 50.74], [0.92, 4.63, 47.66], [-0.93, 4.99, 46.13], [0.92, 4.63, 44.59], [-0.93, 4.99, 41.57], [-0.31, 3.21, 40.03], [-0.92, 4.99, 38.51], [1.53, 2.86, 59.9], [2.15, 1.08, 58.36], [1.53, 2.86, 56.83], [2.77, 4.28, 53.8], [3.38, 2.5, 52.27], [2.76, 4.28, 50.74], [3.38, 2.5, 47.66], [1.53, 2.86, 46.13], [3.38, 2.5, 44.59], [1.53, 2.86, 41.57], [2.15, 1.09, 40.04], [1.55, 2.87, 38.51], [3.99, 0.73, 59.9], [0.3, 6.41, 58.36], [3.99, 0.73, 56.83], [5.23, 2.15, 53.8], [5.84, 0.37, 52.27], [5.22, 2.15, 50.74], [5.84, 0.37, 47.66], [4.0, 0.73, 46.13], [5.84, 0.37, 44.59], [3.99, 0.73, 41.58], [0.3, 6.41, 40.05], [4.0, 0.72, 38.5], [7.07, 1.79, 59.9], [7.68, 0.02, 58.36], [7.07, 1.79, 56.83], [-0.31, 3.21, 53.8], [0.3, 1.44, 52.27], [-0.31, 3.21, 50.74], [0.3, 1.44, 47.66], [7.07, 1.79, 46.13], [0.3, 1.44, 44.59], [7.07, 1.8, 41.57], [7.68, 0.02, 40.05], [7.06, 1.79, 38.5]], "relaxed_positions_A": [[0.01, 0.0, 7.3], [2.16, 1.25, 9.06], [0.0, 2.49, 10.91], [4.31, 0.0, 12.75], [2.15, 1.24, 14.51], [0.0, 2.49, 17.61], [4.31, 0.0, 19.37], [2.15, 1.24, 21.22], [0.0, 2.49, 23.06], [2.15, 3.73, 24.82], [2.15, 1.24, 27.92], [0.0, 2.49, 29.68], [4.3, 7.46, 31.53], [2.15, 1.24, 33.38], [-0.02, 2.49, 35.12], [-2.14, 3.73, 7.3], [0.01, 4.98, 9.06], [-2.15, 6.22, 10.91], [2.15, 3.73, 12.75], [0.0, 4.97, 14.51], [-2.15, 6.22, 17.61], [2.15, 3.73, 19.37], [0.0, 4.97, 21.22], [-2.15, 6.22, 23.06], [0.0, 7.46, 24.82], [0.0, 4.97, 27.92], [-2.15, 6.22, 29.68], [6.45, 3.73, 31.52], [-0.01, 4.97, 33.36], [-2.15, 6.21, 35.12], [4.31, 0.0, 7.3], [6.47, 1.25, 9.06], [4.31, 2.49, 10.91], [8.61, 0.0, 12.75], [6.46, 1.24, 14.51], [4.31, 2.49, 17.61], [8.61, 0.0, 19.37], [6.46, 1.24, 21.22], [4.31, 2.49, 23.06], [6.46, 3.73, 24.82], [6.46, 1.24, 27.92], [4.31, 2.49, 29.68], [-0.01, 7.46, 31.53], [6.46, 1.25, 33.35], [4.3, 2.48, 35.12], [2.16, 3.73, 7.3], [4.31, 4.98, 9.06], [2.16, 6.22, 10.91], [6.46, 3.73, 12.75], [4.31, 4.97, 14.51], [2.15, 6.22, 17.61], [6.46, 3.73, 19.37], [4.31, 4.97, 21.22], [2.15, 6.22, 23.06], [4.31, 7.46, 24.82], [4.31, 4.97, 27.92], [2.15, 6.22, 29.68], [2.15, 3.73, 31.53], [4.31, 4.96, 33.36], [2.14, 6.22, 35.09], [-3.39, 7.12, 59.93], [-2.78, 5.35, 58.4], [-3.39, 7.12, 56.86], [2.15, 1.09, 53.84], [-1.54, 6.77, 52.31], [2.15, 1.09, 50.77], [-1.54, 6.77, 47.7], [-3.39, 7.12, 46.16], [-1.54, 6.77, 44.63], [-3.39, 7.13, 41.58], [-2.77, 5.35, 40.05], [-3.4, 7.13, 38.52], [2.14, 6.06, 59.93], [2.76, 4.28, 58.4], [2.14, 6.06, 56.86], [7.69, 0.02, 53.84], [3.99, 5.7, 52.31], [7.68, 0.02, 50.77], [3.99, 5.7, 47.7], [2.15, 6.06, 46.16], [3.99, 5.7, 44.63], [2.15, 6.06, 41.6], [2.76, 4.28, 40.07], [2.15, 6.06, 38.55], [4.6, 3.93, 59.93], [5.22, 2.15, 58.4], [4.6, 3.93, 56.86], [-2.77, 5.35, 53.84], [6.45, 3.57, 52.31], [-2.77, 5.35, 50.77], [6.46, 3.57, 47.7], [4.61, 3.93, 46.16], [6.45, 3.57, 44.63], [4.61, 3.93, 41.59], [5.22, 2.15, 40.05], [4.61, 3.94, 38.52], [-0.93, 4.99, 59.93], [-0.32, 3.22, 58.4], [-0.93, 4.99, 56.86], [0.3, 6.41, 53.84], [0.92, 4.64, 52.31], [0.3, 6.41, 50.77], [0.92, 4.64, 47.7], [-0.93, 4.99, 46.16], [0.92, 4.64, 44.63], [-0.93, 4.99, 41.58], [-0.31, 3.21, 40.05], [-0.92, 4.99, 38.52], [1.53, 2.86, 59.93], [2.14, 1.08, 58.4], [1.53, 2.86, 56.86], [2.76, 4.28, 53.84], [3.38, 2.51, 52.31], [2.76, 4.28, 50.77], [3.38, 2.51, 47.7], [1.53, 2.86, 46.16], [3.38, 2.51, 44.63], [1.53, 2.86, 41.58], [2.15, 1.09, 40.05], [1.54, 2.87, 38.52], [3.99, 0.73, 59.93], [0.3, 6.41, 58.4], [3.99, 0.73, 56.86], [5.22, 2.15, 53.84], [5.84, 0.38, 52.31], [5.22, 2.15, 50.77], [5.84, 0.38, 47.7], [3.99, 0.73, 46.16], [5.84, 0.38, 44.63], [3.99, 0.73, 41.58], [0.3, 6.41, 40.06], [3.99, 0.72, 38.52], [7.07, 1.8, 59.93], [7.68, 0.02, 58.4], [7.06, 1.8, 56.86], [-0.31, 3.22, 53.84], [0.3, 1.44, 52.31], [-0.31, 3.22, 50.77], [0.3, 1.44, 47.7], [7.07, 1.8, 46.16], [0.3, 1.44, 44.63], [7.06, 1.8, 41.58], [7.68, 0.02, 40.07], [7.06, 1.79, 38.52]], "largest_force_eV_per_A": 0.031}, "notes_on_the_results": {"warnings": ["Spin–orbit coupling may close or invert Bi₂Te₂Se's gap, so its edges may be out by a few tenths of an eV.", "The comparison with measurements had no search of the whole zone, and took every spin–orbit shift from r²SCAN, so it doesn't test how the edges of Bi₂Te₂Se are found here."]}, "run_times": ["structure search with the learned potential PET-MAD and D3 (144 atoms): 118 s on 16 vCPUs (AMD EPYC).", "r²SCAN+rVV10 potentials and edges of a bulk crystal in our DFT code, 2 runs (3 to 5 atoms): 8 to 9 s each on 16 vCPUs (AMD EPYC).", "HSE06 band edges of a bulk crystal in our DFT code, 2 runs (3 to 5 atoms): 10 to 17 s each on 16 vCPUs (AMD EPYC).", "r²SCAN+rVV10 relaxation of a slab in our DFT code, 3 runs (60 to 144 atoms): 24 to 226 s each on 16 vCPUs (AMD EPYC, Intel Xeon).", "r²SCAN+rVV10 single point of a slab in our DFT code (144 atoms): 158 s on 60 vCPUs (Intel Xeon).", "r²SCAN+rVV10 single point of a slab in our DFT code, 2 runs (60 to 84 atoms): 42 to 109 s each on 16 vCPUs (AMD EPYC, Intel Xeon).", "HSE06 band edges of Bi₂Te₂Se, at listed points and over the zone, in our DFT code (5 atoms): 17 s on 16 vCPUs (Intel Xeon).", "HSE06 band edges of Bi₂Te₂Se over the zone, without and with spin–orbit coupling, each started from r²SCAN, in our DFT code (5 atoms): 172 s on 16 vCPUs (Intel Xeon).", "HSE06 band edges of MoS₂, at listed points and over the zone, in our DFT code (3 atoms): 16 s on 16 vCPUs (AMD EPYC)."]}